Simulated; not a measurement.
{"formula": "K3NaMgCl6", "space_group": "R-3c", "property": "effective masses", "method": {"name": "r²SCAN+rVV10 without spin–orbit coupling or phonons, as the bare bands' conductivity masses, averaged over each edge's carriers at 300 K", "program": "The DFT code and BoltzTraP2 26.3.1", "known_error": "We have no test on bands as narrow as its holes', whose masses depend strongly on the functional, and whose real carriers often hop as small polarons, while in our tests the electrons' masses of 12 semiconductors were 8% off HSE06's."}, "notes": ["A carrier's mass is the harmonic mean over directions.", "The distance to the next band is the least at one k-point, among the states within 0.1 eV of the edge.", "Coordinates of k are in the reciprocal axes of the conventional cell.", "The remaining notes are on the crystal's structure and ground state.", "The gap of a halide in r²SCAN+rVV10 is typically 25 to 35% too narrow, by our tests."], "structure": {"cell": {"a": 11.903, "c": 13.74}, "sites": [["K", "18e", 0.3768, 0, 0.25], ["Na", "6a", 0, 0, 0.25], ["Mg", "6b", 0, 0, 0], ["Cl", "36f", 0.0271, 0.1813, 0.3912]], "relaxed_in": "r²SCAN+rVV10", "starting_structure": "a guess, made by putting other elements into another crystal's structure, and relaxing or resizing it with learned potentials"}, "values": {"electron_mass_mₑ": 0.43, "electron_masses_by_direction_mₑ": {"in the ab plane": 0.44, "along c": 0.42}, "electron_density_of_states_mass_mₑ": 0.43, "effective_density_of_conduction_states_at_300_K_per_cm3": 7e+18, "conduction_bottom_at": "Γ", "distance_to_the_next_conduction_band_eV": 1.46, "hole_mass_mₑ": 8.0, "hole_masses_by_direction_mₑ": {"in the ab plane": 6.8, "along c": 12}, "hole_density_of_states_mass_mₑ": 20, "effective_density_of_valence_states_at_300_K_per_cm3": 2.2e+21, "valence_top_at": "zone-boundary point k = (0.5, 0.5, 0)", "distance_to_the_next_valence_band_eV": 0.0}, "ground_state": {"method": "r²SCAN+rVV10", "program": "dft", "energy_above_hull_meV_per_atom": 0, "magnetic_order": "none"}, "run_times": {"this_property": ["r²SCAN+rVV10 single point with band energies, 6 runs (22 atoms, 3×3×3 k-mesh): from 7 s (bands at 16 k-points) to 40 s (bands at 320 k-points) on 16 vCPUs, summing to 2.3 min.", "r²SCAN+rVV10 single point with band energies (22 atoms, 3×3×3 k-mesh, bands at 1 k-point): 10 s on 4 vCPUs (AMD EPYC).", "BoltzTraP2, band interpolation and Boltzmann transport (22 atoms, 13 bands, 389 irreducible k-points): 8 s on 4 vCPUs (Intel Xeon).", "Together these used 38 vCPU-minutes."]}}